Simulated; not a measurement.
{"reaction": "Hf(CH3O)(MeCp)2(CH3) + Si(OH)(NH2)3 → Hf(OSi(NH2)3)(CH3O)(MeCp)2 + CH4", "site": "Si(OH)(NH2)3 stands for a silanol on nitride. The surface is silicon nitride.", "what": "Exchange. It breaks Hf–C and H–O, and makes Hf–O and H–C.", "abbreviations": {"MeCp": "methylcyclopentadienyl, C6H7"}, "about": "In area-selective deposition, unwanted growth often starts at a few sites or flaws of the surface that should stay bare. This is one first reaction at such a site, of a precursor, a fragment of one, an inhibitor, a co-reactant or a by-product. The second reactant is a small molecule that stands for one site of a surface, and its other groups only cap the bonds that would go on into the solid. It's free in the gas, so it lacks the solid's stiffness, crowding and neighbouring sites, and a cap that bends round and binds can set a value or a trend. Each molecule is taken as a monomer, though some dimerise, as many of Al's do. The entropies and rates are those of two free molecules, so they don't give a chance of sticking to a surface. The reaction was listed by rule, so the same pair may react faster in another way, and its molecules may never have been made. A complex may be held by a cap, and needn't be the lowest. Formulas show which atoms were joined at the start, and no multiple bonds.", "method": {"program": "PySCF 2.15.1, in Gaussian basis sets with density fitting. Elements beyond Kr have scalar-relativistic core potentials, and lighter ones no relativity.", "search": "The learned potential OrbMol-v2 searched each molecule's shapes, conformers and spins. It sought the path from random guesses with the bonds half made, and by drawing the free molecules together, and followed each saddle down on both sides. Isomers of one complex are taken to interconvert freely.", "structures": "The lowest few forms of each molecule and the lowest path's saddles were relaxed in ωB97X-D3(BJ), in def2-TZVP with def2-SVP on C and H. So were that path's intermediates, and the reactants' complex and the deepest one where the potential binds them by over 34 kJ/mol, in one whole spin. That functional also gave the harmonic vibrations (by finite differences), the dipoles, the Mayer bond orders and the Hirshfeld charges, whose free atoms are spherical, spin-restricted Hartree–Fock ones.", "energies": "Single points on those structures in def2-TZVPD, with no counterpoise correction. ωB97M-V is the main method, and each molecule has the spin that is lowest in it. Open shells are unrestricted, and so is a singlet saddle, pair's complex or molecule with a partly filled d shell, where ωB97X-D3(BJ) finds that lower. Those states were tested for stability only in that functional, from which the others start. The d⁰ molecules of Cr, Ru and Os were tested too, unless a doubt says otherwise, but are taken as open shells only where all four functionals prefer that by 8 kJ/mol or more, since exact exchange favours it. Other singlet molecules are restricted and untested. r²SCAN has no exact exchange, and usually puts barriers too low. Spin–orbit coupling is left out, but for the levels of free O, OH and halogen atoms, which are from separate first-order PBE0 runs in our DFT code.", "thermal_terms": "Ideal gases at 1 bar, of rigid rotors with unscaled harmonic vibrations, each in one conformer. The entropy of modes under about 100 cm⁻¹ is damped by Grimme's formula. All the methods share these terms.", "rates": "Transition-state theory from the free reactants over each saddle, with Eckart's tunnelling. That is in series with their meeting, as hard spheres 5 Å across, and with the products' parting, by detailed balance with such a meeting (or for a single product, with its falling apart at kT/h). They're forward rates, in the limit of high pressure, with any complex in a steady state. An error of 10 kJ/mol changes one eightfold at 300 °C. The shared entropies' error can be tenfold too, and isn't in the spread."}, "known_errors": ["Against measurements on small molecules, ωB97M-V missed three of our five marks. Its reaction enthalpies are off by 7 kJ/mol on average (8%) in 27 cases with no transition metal, which passed, and by 20 (24%) in 14 with one, which missed. Its 16 rates of abstraction are off threefold on average, which passed. Its 12 other rates are off twentyfold, and their changes between like cases by 106%, which missed. The worst are its only two of transition metals: Ti(NMe2)4 with NH3 is ten million times too slow, for no known reason, and Fe(CO)4 with H2, which changes spin, 20,000 times too fast. Its 20 activation energies are off by 7 kJ/mol (42%), which missed. In that order CCSD(T), which lacks that Ti case, is off by 6%, 16%, elevenfold, eightfold and 21%. Four more cases have no calculated rate. Nearly all the rates are of silanes and germanes, and none is of Mo, W, Ru, Rh or Ir, nor of an exchange between centres, a silylation, an addition to an oxo or a transfer of O.", "In 47 random cases with a rate, most of them small, a separate search from other random starts gave one over ten times higher in 1 (2%), by 300,000 times, and over ten times lower in 2.", "DFT refines only the potential's lowest saddle for a stage, unless that fails. ", "No site's model was checked against a measurement on a surface. So a small difference between two sites may be chance."], "molecules": {"Hf(CH3O)(MeCp)2(CH3)": {"spin": "singlet", "reacting_bonds": ["Hf–C 2.27 Å, order 1.07"], "charges_e": ["Hf +0.56"], "dipole_D": 1.67, "symmetry_number": 1}, "Si(OH)(NH2)3": {"spin": "singlet", "reacting_bonds": ["H–O 0.96 Å, order 0.94"], "dipole_D": 1.44, "symmetry_number": 1}, "Hf(OSi(NH2)3)(CH3O)(MeCp)2": {"spin": "singlet", "reacting_bonds": ["Hf–O 1.98 Å, order 0.93"], "charges_e": ["Hf +0.63"], "dipole_D": 1.4, "symmetry_number": 1}, "CH4": {"spin": "singlet", "reacting_bonds": ["H–C 1.10 Å, order 1.00"], "dipole_D": 0.0, "symmetry_number": 12}}, "reaction_enthalpy_at_298_K_kJ_mol": {"ωB97M-V": -185.1, "PW6B95-D3(BJ)": -188.4, "PBE0-D3(BJ)": -180.1, "r²SCAN-D4": -188.5, "range": "8.4 kJ/mol, 5% of their mean size", "signs": "agree"}, "of_which_zero_point_kJ_mol": -0.4, "reaction_entropy_at_298_K_J_mol_K": -55.9, "ωB97M-V_reaction_free_energy_at_1_bar_kJ_mol": {"100 °C": -163.4, "200 °C": -156.3, "300 °C": -148.8, "400 °C": -141.1}, "paths": [{"whole_spin": "singlet", "tries": 224, "path": "The lowest found. A lower one may exist.", "stages": [{"saddle_between": "the reactants' complex and the products' complex, by descents on the potential, whose saddle is like this one", "imaginary_mode_cm-1": "554i", "enthalpy_over_the_free_reactants_at_298_K_kJ_mol": {"ωB97M-V": 20.3, "PW6B95-D3(BJ)": 17.3, "PBE0-D3(BJ)": 20.0, "r²SCAN-D4": 14.7, "range": "5.6 kJ/mol, 31% of their mean size", "signs": "agree"}, "of_which_zero_point_kJ_mol": 0.9, "entropy_at_298_K_J_mol_K": -226.8, "parting": ["Hf–C 2.56 Å, order 0.70", "H–O 1.08 Å, order 0.56"], "forming": ["Hf–O 2.25 Å, order 0.43", "H–C 1.53 Å, order 0.32"], "other_bonds_between_the_two": ["Hf–H 2.19 Å, order 0.14"], "charge_on_the_first_reactants_atoms_e": 0.02, "structure_Å": "Hf 0.00 0.00 0.00; C 1.09 -1.84 1.41; H 1.54 -1.08 2.07; H 1.92 -2.42 0.99; H 0.53 -2.52 2.08; C 0.53 2.72 -2.18; H 0.61 3.64 -1.59; H -0.54 2.47 -2.29; H 0.94 2.92 -3.18; C 1.27 1.59 -1.51; C 1.92 1.65 -0.25; H 1.95 2.53 0.40; C 2.50 0.40 0.03; H 3.06 0.13 0.92; C 2.24 -0.45 -1.08; H 2.55 -1.49 -1.18; C 1.50 0.29 -2.03; H 1.14 -0.09 -2.98; C -3.07 1.96 0.00; H -2.65 2.54 -0.83; H -3.74 2.61 0.58; H -3.67 1.14 -0.43; C -1.99 1.42 0.89; C -2.01 0.18 1.58; H -2.79 -0.57 1.51; C -0.85 0.10 2.39; H -0.59 -0.71 3.06; C -0.07 1.26 2.15; H 0.89 1.49 2.61; C -0.77 2.06 1.21; H -0.46 3.03 0.83; C -1.48 -0.15 -2.81; H -1.05 -1.16 -2.98; H -0.96 0.54 -3.51; H -2.54 -0.19 -3.12; O -1.37 0.26 -1.49; N -3.25 -2.00 -0.69; H -4.17 -2.31 -0.96; H -3.05 -1.06 -0.99; Si -1.93 -3.08 -0.65; N -1.57 -4.11 -1.97; H -2.20 -4.85 -2.24; H -1.06 -3.75 -2.76; N -2.21 -4.14 0.66; H -2.68 -3.83 1.49; H -1.66 -4.97 0.81; O -0.60 -2.10 -0.53; H 0.08 -2.17 0.30"}], "lowest_complexes_found": [{"what": "the reactants' complex", "enthalpy_over_the_free_reactants_at_298_K_kJ_mol": {"ωB97M-V": -40.7, "PW6B95-D3(BJ)": -39.8, "PBE0-D3(BJ)": -40.4, "r²SCAN-D4": -39.4, "range": "1.3 kJ/mol, 3% of their mean size", "signs": "agree"}, "entropy_at_298_K_J_mol_K": -198.4, "parting": ["Hf–C 2.27 Å, order 1.08", "H–O 0.98 Å, order 0.84"], "forming": ["Hf–O 3.91 Å, order 0.05", "H–C 3.24 Å, order 0.00"], "charge_on_the_first_reactants_atoms_e": 0.07}]}], "rates": {"°C": [100, 200, 300, 400], "log10_rate_constant_cm3_per_molecule_and_s": {"ωB97M-V": [-21.1, -20.4, -19.9, -19.5], "PW6B95-D3(BJ)": [-20.6, -20.0, -19.6, -19.3], "PBE0-D3(BJ)": [-21.0, -20.3, -19.9, -19.5], "r²SCAN-D4": [-20.3, -19.7, -19.4, -19.1], "range": [0.8, 0.7, 0.5, 0.4]}, "ωB97M-V_log10_chance_per_collision": [-11.5, -10.8, -10.4, -10.0], "ωB97M-V_limited_at_300_°C_by": "a saddle", "ωB97M-V_tunnelling_factor_at_the_highest_saddle": [1.2, 1.1, 1.1, 1.1]}, "run_times": ["search over shapes, conformers and spins, with the learned potential OrbMol-v2, 2 runs (36 to 43 atoms): 297 to 902 s each on 16 vCPUs (AMD EPYC).", "ωB97X-D3(BJ) relaxations and vibrations, and single points in four functionals, in PySCF (36 atoms): 8,254 s on 16 vCPUs (AMD EPYC).", "search over shapes, conformers and spins, with the learned potential OrbMol-v2, 2 runs (5 to 12 atoms): 9 to 25 s each on 4 vCPUs (Intel Xeon).", "ωB97X-D3(BJ) relaxations and vibrations, and single points in four functionals, in PySCF (12 atoms): 212 s on 8 vCPUs (AMD EPYC).", "ωB97X-D3(BJ) relaxations and vibrations, and single points in four functionals, in PySCF (43 atoms): 12,131 s on 32 vCPUs (AMD EPYC).", "ωB97X-D3(BJ) relaxations and vibrations, and single points in four functionals, in PySCF (5 atoms): 15 s on 4 vCPUs (AMD EPYC).", "search for a reaction's path, with the learned potential OrbMol-v2 (48 atoms): 2,117 s on 16 vCPUs (Intel Xeon).", "ωB97X-D3(BJ) saddle search and vibrations, and single points in four functionals, in PySCF (48 atoms): 15,361 s on 32 vCPUs (Intel Xeon).", "ωB97X-D3(BJ) relaxation of a complex, its vibrations, and single points in four functionals, in PySCF (48 atoms): 16,824 s on 32 vCPUs (AMD EPYC).", "search for a reaction's path, with the learned potential OrbMol-v2 (48 atoms): 3,515 s on 32 vCPUs (AMD EPYC)."]}